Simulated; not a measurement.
{"film": "amorphous InGaZnO₄ of low density (5.53 g/cm³)", "defect": "one H in an oxygen vacancy", "series": "Single H atoms in oxygen vacancies in amorphous InGaZnO₄ of low density (5.53 g/cm³), from site to site", "method": "Plane-wave PAW DFT in our DFT code, at the one k-point (¼, ¼, ¼) and at the film's own fixed lattice. r²SCAN found the structures, with the middle of a smooth cutoff at 330 eV in the searches and then at 540 eV. HSE06, DD-PBE0 and HISS are single points at those structures, at 510 eV. DD-PBE0 has 1/ε∞ = 0.292 of exact exchange, by the film's calculated ε∞, and HISS is a double range-separated hybrid. An even number of electrons was relaxed without spin, and then tested for a lower magnetic state in r²SCAN, but in the hybrids only at saddles with a narrow gap. \"HSE06, relaxed\" is no single point, but has each structure converged again in HSE06. At each charge DFT relaxed starting structures about the site, and for a full shell that stayed there a learned potential proposed more. The lowest form at the site was taken, which needn't be the lowest in the cell. Where hops were searched, it then settled, step by step, into any lower minimum that it reaches with its electrons kept, either over less than 0.2 eV or, if that minimum is no hop away, by a way no higher than its lowest hop. Values are for the settled form unless they say otherwise. Only forms with the H on metal were searched, and a hydroxyl beside trapped electrons may lie lower. Further electrons count as the defect's if a metal within 4.2 Å of the H has a good share of them, so their trap may be a new bond beside it. Some starts at −1 moved metals or an O by 1 to 3 Å to make room for one, and how fast such a form arises is unknown. The learned potential followed up only the first round of those starts, and only where that gave a new or lower form. A hop moves an O or H by over 1.5 Å to another site, or changes what an H is bonded to. It keeps any trapped electrons at every minimum and saddle on its way, and in r²SCAN has a barrier back of at least 0.15 eV. Its barrier is r²SCAN's highest saddle over the start, with no zero-point energy or correction for images. Where it has several, those within 0.1 eV of that one were tested too, and some lower ones, as where its prefactor is large. Its rate adds the waiting time over any of them that lengthens the wait by a quarter or more in some method. An untested one may still be the slowest. A rate is along that one way, and counts no time in any minimum but the start. A hop's end may fall further. A single hop may be undone, so these aren't the activation energies of diffusion. Climbing-image nudged elastic bands (NEBs) ran towards the likeliest neighbouring minima. A saddle was sought at each hump, and any that converged was relaxed down both sides, until saddles, or NEBs with no hump, joined the two ends, or a few rounds had run. The lowest hops found are given, with each sort of end in turn. Rates are from harmonic transition-state theory with quantum modes and no thermal expansion, times Skodje and Truhlar's tunnelling factor for a parabolic barrier. A prefactor is one saddle's rate divided by exp(−barrier/kT), so it includes the zero-point energy, which the barrier leaves out. Every method's rate has r²SCAN's prefactor, in which any other mode within 15 cm⁻¹ of zero counts as 15. The modes are the whole cell's, at the lower cutoff. Structures and charges are r²SCAN's. In, Ga and Zn count as bonded to O within 2.65, 2.35 and 2.5 Å, and to H within 2.45, 2.2 and 2.25. A bond to O is broken or made if it passes that by 0.15 Å on both sides. Coordinates are in Å from the O, the vacant site, the H or the middle of two H.", "film's_making": "The film is modelled by 8 cubic, periodic and stoichiometric cells of 168 atoms, with no surface and no hydrogen of their own. A learned potential cooled each from a melt, at 10 K/ps from 1,900 to 700 K, in a swollen box that it then released, which left it less dense, with wider voids. r²SCAN relaxed the cells to zero pressure, though a cube keeps a shear stress of about 1 GPa, and aged them: it put a vacancy (neutral, and +2) or a proton at each O, or a hydride beside each metal atom, relaxed, undid that and relaxed again, and kept any form that was over 0.04 eV lower with no O–O or metal–metal bond. A wider search can still find lower ones. A sputtered or ALD film isn't made so, and its structure may differ.", "known_errors": "At 34 sites r²SCAN's search was repeated with twice the effort and another seed. Of their 50 lowest barriers, 37 stayed within 0.05 eV. The rest moved by a median of 24%, and three several-fold, mostly as the defect began in another form. At the full cutoff and with opposite finite differences, 12 hops' r²SCAN prefactors moved by 0.08 of a decade (root mean square; 20%), but the harmonic approximation itself wasn't tested. Converged again in cells eight times as large, in r²SCAN at the lower cutoff, 61 barriers moved by 0.10 eV (root mean square; 12% of their mean), and most where the defect rearranges the film widely. Nine more had saddles whose filled level lay over r²SCAN's conduction edge or within 0.3 eV of it, and at least four of those ionised. Even with their electrons kept at the defect, the nine fell by 25% on average (17% in HSE06 at those structures), and two by over 75%. At the same structures, 31 r²SCAN barriers differed in VASP by 0.05 eV (root mean square; 6%). Against the RPA at the same structures, 36 barriers of defects with H were on average 12% lower in r²SCAN, and 7 to 8% in HSE06 and DD-PBE0, while HISS's scattered by 12%. For 24 of bare vacancies, the root mean square difference was 5% in HSE06 and DD-PBE0, 10% in r²SCAN and 14% in HISS.", "lab_check": "We found no measured barrier or rate that is known to be this defect's, so these values are unchecked. Models of films' anneals and transistors' drift that were built on like calculations have missed their tests against measurements.", "cell": {"atoms": "In24 Ga24 Zn24 O96", "side_Å": 13.16, "film's_density_g/cm³": 5.53}, "site": "cell 4, site 86 (InGaZn), an O that was chosen at random, apart from its cell's others", "charges": [{"charge": "+1", "start": {"vacant_O_site_in_the_perfect_film": {"its_metals_(and_how_many_O_each_has)": "Ga at 1.81 Å (4 O), Zn at 1.92 Å (5 O), In at 2.13 Å (5 O)", "Bader_charge_e": -1.3, "electron's_potential_energy_over_the_mean_at_O_eV": -0.04}, "hydrogen_is": "H on metal", "hydrogen": [{"nearest_O_Å": 2.594, "its_metals": "Ga at 1.63 Å (3 O), Zn at 1.77 Å (4 O)", "Bader_charge_e": -0.47}]}, "search": "48 relaxations at neighbouring places, 41 NEBs and 50 saddles", "hops": [{"hop": "from H on metal to a hydroxyl", "saddles_on_the_way": 2, "H_moves_Å": [2.3], "film's_change": {"furthest_move": "O by 1.16 Å", "move_over_0.5_Å": "2 O and 1 Ga", "bonds_broken": "1 Ga–O", "bonds_made": "1 Zn–O"}, "saddle": {"its_unstable_mode_moves_most": "H", "hydrogen": [{"nearest_O_Å": 1.506, "its_metals": "Ga at 1.98 Å (3 O), Zn at 2.02 Å (4 O)", "Bader_charge_e": -0.01}], "atoms_within_3.5_Å_of_the_moving_H_xyz": "H 0.00 0.00 0.00; O 0.04 1.26 -0.83; Ga -0.72 -1.78 -0.50; Zn -0.97 -0.38 1.73; Ga -1.75 0.80 -1.23; O -2.38 0.63 0.54; O -1.65 -0.94 -1.87; O 0.94 -2.48 -1.17; Ga 2.45 -1.37 -0.90; Zn 1.27 1.03 -2.53; O 2.71 -1.29 0.95; O -0.74 1.31 2.81; Zn -1.86 2.35 1.30; Ga 0.94 3.12 -0.44; O 2.87 0.19 -1.77; O 0.26 -1.38 3.17", "imaginary_wavenumber_cm⁻¹": 1292}, "end": {"hydrogen_is": "a hydroxyl", "hydrogen": [{"nearest_O_Å": 0.97, "next_O_Å": 2.69, "between_those_O_Å": 3.04, "nearest_O's_metals": "Ga at 1.96 Å (4 O), Ga at 2.17 Å (5 O), Zn at 2.21 Å (5 O)", "Bader_charge_e": 0.56}], "trapped_electrons": {"of_the_highest_filled_level": "Ga with 3 O has 20% (and gains 0.78 e), Zn with 4 O has 12% (and gains 0.26 e)", "closest_of_those_metals": "Ga–Zn at 2.65 Å, against 3.17 in the perfect film"}}, "end_over_the_start_eV": {"r²SCAN": -0.13, "HSE06": -0.24, "DD-PBE0": -0.21, "HISS": -0.07, "HSE06, relaxed": -0.23}, "barrier_eV": {"r²SCAN": 1.37, "HSE06": 1.44, "DD-PBE0": 1.51, "HISS": 1.73, "HSE06, relaxed": 1.44}, "barrier's_range_across_methods": {"eV": 0.35, "percent_of_their_mean": 24}, "zero-point_change_eV": -0.1, "rates": {"100 °C": {"prefactor_THz": 1900.0, "log10_of_the_rate_per_second": {"r²SCAN": -3.3, "HSE06": -4.2, "DD-PBE0": -5.2, "HISS": -8.0, "HSE06, relaxed": -4.1}, "range_in_decades": 4.8, "H's_rate_over_D's": 4.7}, "250 °C": {"prefactor_THz": 500.0, "log10_of_the_rate_per_second": {"r²SCAN": 1.5, "HSE06": 0.8, "DD-PBE0": 0.1, "HISS": -1.9, "HSE06, relaxed": 0.8}, "range_in_decades": 3.4, "H's_rate_over_D's": 2.4}, "400 °C": {"prefactor_THz": 300.0, "log10_of_the_rate_per_second": {"r²SCAN": 4.2, "HSE06": 3.7, "DD-PBE0": 3.1, "HISS": 1.6, "HSE06, relaxed": 3.7}, "range_in_decades": 2.6, "H's_rate_over_D's": 1.9}}}, {"hop": "from H on metal to a hydroxyl", "saddles_on_the_way": 1, "H_moves_Å": [2.82], "film's_change": {"furthest_move": "Ga by 0.92 Å", "move_over_0.5_Å": "1 Ga and 1 O", "bonds_broken": "1 Ga–O", "bonds_made": "1 Ga–O"}, "saddle": {"its_unstable_mode_moves_most": "H", "hydrogen": [{"nearest_O_Å": 1.434, "next_O_Å": 2.42, "between_those_O_Å": 2.89, "nearest_O's_metals": "Ga at 1.92 Å (4 O), Zn at 1.96 Å (4 O), Zn at 2.06 Å (4 O)", "its_metals": "Zn at 1.65 Å (3 O), Ga at 1.80 Å (3 O)", "Bader_charge_e": -0.09}], "atoms_within_3.5_Å_of_the_moving_H_xyz": "H 0.00 0.00 0.00; O -0.99 1.03 -0.06; Zn 0.54 -0.22 1.54; Ga 0.57 -1.43 -0.93; Ga -0.26 1.26 -1.82; O -0.17 -0.51 -2.36; O -0.99 -1.32 2.21; Zn -0.43 2.67 0.85; O 1.41 1.95 -1.62; O 0.66 1.56 2.37; Zn -2.71 0.50 0.94; O -0.59 -2.82 -0.49; Ga -1.74 -2.50 0.94; O 2.28 -2.13 -1.45", "imaginary_wavenumber_cm⁻¹": 1070}, "end": {"hydrogen_is": "a hydroxyl", "hydrogen": [{"nearest_O_Å": 0.971, "next_O_Å": 2.05, "between_those_O_Å": 2.87, "nearest_O's_metals": "Zn at 2.00 Å (4 O), Zn at 2.03 Å (4 O), Zn at 2.18 Å (4 O)", "Bader_charge_e": 0.59}], "trapped_electrons": {"of_the_highest_filled_level": "Ga with 3 O has 21% (and gains 0.75 e), Zn with 4 O has 15% (and gains 0.30 e), In with 4 O has 6% (and gains 0.17 e)", "closest_of_those_metals": "Ga–Zn at 2.55 Å, against 3.17 in the perfect film"}}, "end_over_the_start_eV": {"r²SCAN": -0.02, "HSE06": -0.13, "DD-PBE0": -0.12, "HISS": -0.03, "HSE06, relaxed": -0.13}, "barrier_eV": {"r²SCAN": 1.5, "HSE06": 1.59, "DD-PBE0": 1.66, "HISS": 1.84, "HSE06, relaxed": 1.59}, "barrier's_range_across_methods": {"eV": 0.34, "percent_of_their_mean": 21}, "zero-point_change_eV": -0.07, "rates": {"100 °C": {"prefactor_THz": 150.0, "log10_of_the_rate_per_second": {"r²SCAN": -6.1, "HSE06": -7.4, "DD-PBE0": -8.3, "HISS": -10.7, "HSE06, relaxed": -7.3}, "range_in_decades": 4.6, "H's_rate_over_D's": 2.6}, "250 °C": {"prefactor_THz": 68.0, "log10_of_the_rate_per_second": {"r²SCAN": -0.6, "HSE06": -1.5, "DD-PBE0": -2.2, "HISS": -3.9, "HSE06, relaxed": -1.5}, "range_in_decades": 3.3, "H's_rate_over_D's": 1.9}, "400 °C": {"prefactor_THz": 50.0, "log10_of_the_rate_per_second": {"r²SCAN": 2.5, "HSE06": 1.8, "DD-PBE0": 1.3, "HISS": -0.1, "HSE06, relaxed": 1.8}, "range_in_decades": 2.5, "H's_rate_over_D's": 1.7}}}, {"hop": "H moves among the metals", "saddles_on_the_way": 2, "H_moves_Å": [3.95], "film's_change": {"furthest_move": "O by 1.14 Å", "move_over_0.5_Å": "2 O and 2 Ga", "bonds_broken": "1 Ga–O", "bonds_made": "1 Zn–O"}, "saddle": {"its_unstable_mode_moves_most": "H", "hydrogen": [{"nearest_O_Å": 2.219, "its_metals": "Ga at 1.74 Å (3 O), Ga at 1.99 Å (4 O)", "Bader_charge_e": -0.42}], "atoms_within_3.5_Å_of_the_moving_H_xyz": "H 0.00 0.00 0.00; Ga -1.34 -0.63 0.91; Ga 1.62 0.10 1.16; O 0.26 -1.31 1.77; O -2.39 0.58 0.03; O -0.24 1.49 -1.95; Zn -1.66 0.30 -1.84; Zn 0.67 2.54 -0.66; O 2.16 1.66 0.29; O 2.91 -0.86 0.26; O -1.00 -1.46 -2.64; O -0.60 3.02 0.81; Ga -2.28 2.30 0.74", "imaginary_wavenumber_cm⁻¹": 355}, "end": {"hydrogen_is": "H on metal", "hydrogen": [{"nearest_O_Å": 2.356, "its_metals": "Ga at 1.56 Å (3 O), Zn at 1.99 Å (4 O)", "Bader_charge_e": -0.44}]}, "end_over_the_start_eV": {"r²SCAN": 1.0, "HSE06": 1.01, "DD-PBE0": 1.04, "HISS": 1.13, "HSE06, relaxed": 1.01}, "barrier_eV": {"r²SCAN": 2.55, "HSE06": 2.7, "DD-PBE0": 2.81, "HISS": 3.12, "HSE06, relaxed": 2.7}, "barrier's_range_across_methods": {"eV": 0.57, "percent_of_their_mean": 21}, "zero-point_change_eV": -0.13, "rates": {"100 °C": {"prefactor_THz": 2700.0, "log10_of_the_rate_per_second": {"r²SCAN": -19.0, "HSE06": -21.1, "DD-PBE0": -22.5, "HISS": -26.7, "HSE06, relaxed": -21.1}, "range_in_decades": 7.7, "H's_rate_over_D's": 1.7}, "250 °C": {"prefactor_THz": 1500.0, "log10_of_the_rate_per_second": {"r²SCAN": -9.4, "HSE06": -10.9, "DD-PBE0": -11.9, "HISS": -14.9, "HSE06, relaxed": -10.9}, "range_in_decades": 5.5, "H's_rate_over_D's": 1.5}, "400 °C": {"prefactor_THz": 1100.0, "log10_of_the_rate_per_second": {"r²SCAN": -4.0, "HSE06": -5.2, "DD-PBE0": -6.0, "HISS": -8.3, "HSE06, relaxed": -5.2}, "range_in_decades": 4.3, "H's_rate_over_D's": 1.4}}, "notes": ["Its prefactor is unusually large, as the modes are much softer at the saddle. The harmonic rate may be too high, or another of its saddles may limit it."]}]}], "note_on_the_runs": "A run of rough relaxations has up to four, with the time of all and the steps of the longest.", "run_times": ["rough r²SCAN relaxations of a search, in our DFT code, 18 runs (168 atoms): 283 to 631 s each on 8 vCPUs (AMD EPYC, Intel Xeon).", "rough r²SCAN bands, with their saddles and descents, in our DFT code, 41 runs (168 atoms): 241 to 2,536 s each on 8 vCPUs (AMD EPYC, Intel Xeon).", "r²SCAN saddle search and single point, in our DFT code, 3 runs (168 atoms): 357 to 435 s each on 8 vCPUs (AMD EPYC).", "single points in HSE06, DD-PBE0, HISS, with the search for lower states, in our DFT code, 5 runs (168 atoms): 53 to 69 s each on one H200.", "HSE06 saddle search and single point, in our DFT code, 3 runs (168 atoms): 32 to 36 s each on one H200.", "r²SCAN relaxation and single point, in our DFT code, 3 runs (168 atoms): 236 to 346 s each on 8 vCPUs (AMD EPYC).", "single points in HSE06, DD-PBE0, HISS, with the search for lower states, in our DFT code (168 atoms): 40 s on one H100.", "HSE06 relaxation and single point, in our DFT code, 3 runs (168 atoms): 24 to 29 s each on one H200.", "the whole cell's rough r²SCAN force constants, by finite differences, in our DFT code, 4 runs (168 atoms): 166 to 191 s each on one H200."]}